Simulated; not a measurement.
{"series": "Thermal ALD from Ru(C2H5)Cp(CO)2 and H2O", "what_changes": "the film or its face", "about": "These values are gathered from the members' own records, and the series may have further members that aren't given here. A pair of members is compared in the methods that have both. The methods disagree on it if two put it in opposite orders, each by more than any stated margin, and it's otherwise too close to tell if one is within that margin. Signs are counted likewise. A percentage is null where the mean size is within the margin. Agreement between methods doesn't show that they're right.", "quantities": [{"quantity": "the lowest temperature at which the film grows, limited or not, in K", "methods_and_checks": ["Our own mean-field simulations of thermal ALD on one face of the film, every 25 °C from 50 to 650 °C, with rate constants from plane-wave DFT: rev-vdW-DF2's structures and vibrations, and each functional's single points. Doses are 10 Pa of the precursor for 2 s and 100 Pa of each co-reactant for 10 s. optB88-vdW is close kin to rev-vdW-DF2, and RPBE has no dispersion, which can give a molecule a false barrier to landing. The model has only the film's own surface and buries free carbon only where a quantity says so, so it can miss the decomposition that ends a real window. It assumes that by-products never return, so that an uphill cycle can run, that a dose of Si or B limits itself, and that just one layer of a compound film can react in a cycle, and mixes freely. It also assumes that H and a co-reactant's own species don't crowd the precursor's, though in DFT's layers they do. Many windows rest on that, so a note gives rev-vdW-DF2's value with shared crowding where it differs. Each cycle has its own list of steps, whose choice can change a carbon-bearing precursor's growth hundreds of times, and decide whether there is any. A full layer can jam, since a step's products need their whole size in it, which can give a false lack of growth. Growth can be very sensitive to those sizes: making one residue 7% smaller cut one cycle's a hundredfold, and giving fragments that differ only in H their own sizes, in place of one, moved some onsets by over 200 K, in several functionals alike. Growth counts as the film's where it's near its composition, the precursor doesn't go on depositing with its residues, and no one foreign solid stays favoured, with over one atom a nm² of its foreign elements on the face, through all the doses (in unlimited growth, the precursor's) of the last cycle, or of most of the last ones where they swing. One usually is after some dose, so a real film may be impure. Growth doesn't count as self-limited where a longer dose of the precursor, or of a co-reactant with Al or Zn, was found to raise the deposit steeply, to several layers. All four functionals put every checked deposition from a halide, a carbonyl or RuO4 too far uphill, by about half of its enthalpy's mean size, so a lack of growth, or etching, may be false even where they agree. This model missed our pass mark against published processes (70% of each outcome right, and temperatures within 50 K, better than guessing their median and 75% in order). So did an earlier version, whose cases guided its changes. It ran at its own doses, on flat faces, and is fitted to no case, but wasn't built blind to any. Growth counted, self-limited or not, at any temperature that the paper tried, unless one foreign solid stayed favoured. The figures are rev-vdW-DF2's. Its new cases are too few for a pass. Of 6 processes that grew the metal, it grew it in 3, but all of those are just old cases with one more dose. In 6 that grew an oxide or a nitride, it grew no metal, but nothing else either. For 7 precursors, its temperatures of decomposition were a mean 219 K from the published ones (42% of the absolute temperature; +162 K with its sign), or 120 K (23%; +40 K) if their carbon can become graphite, against 85 K for guessing their median. Many of the published ones are only upper bounds, and one is disputed. On the old cases, which are no test of the changes, it grew the metal in 19 of the 24 that did (RPBE in 4, and rev-vdW-DF2 in 2 if every adsorbate crowds every other), and wrongly in 3 of the 11 that didn't. It was off by 78 K (16%; +58 K) in 18 lowest reported temperatures of growth, against 47 K for guessing, and by 267 K (50%; +255 K) in 8 of decomposition, or 126 K (24%; +37 K) with graphite, against 86 K. Temperatures outside 50 to 650 °C count as those ends, and without graphite 9 of the 15 precursors didn't decompose below 650 °C. Most of the processes that grew the metal burn the ligands of Ru, Rh or Ir, and none confirms the model's growth from a chloride, or of a silicide or an aluminide. The model also missed our pass mark on published processes for Co, Cu, Ni, Pt, W and four nitrides, with no silicide or aluminide among them. They were listed beforehand, but the model was then changed after runs on closely related cycles, and a few weren't calculated. In rev-vdW-DF2 it grew the metal in 13 of 15 that did (7 if every adsorbate crowds every other, and 4 in RPBE), though two of those were only a Cu precursor's own decomposition. The count stayed at 13 until more of nitrogen's steps were added, which made it 14, but that came after these results had been seen, so the gain is no test. It grew the metal in just 2 of 12 more that had been set aside as poorer tests. It grew a conducting nitride in 2 of 10 that did, and only from 450 °C. Of 28 that gave an oxide, another nitride or nothing, it wrongly grew the conductor in 11 (4 with that crowding), and nothing in 14. With O₂ or O₃ as the only co-reactant, all 12 processes of Co, Cu, Ni and W really gave oxides, but it gave the metal in 7. It was off by a mean 122 K (23% of the absolute temperature; +89 K with its sign) in 11 lowest reported temperatures of growth, most of all on the nitrides, against 79 K for guessing their median. In 11 temperatures of decomposition, many only bounds and none on Cu or Ni, it was off by 264 K (51%; +264 K), or 135 K (26%; +84 K) with graphite, against 66 K. Those figures count as 650 °C the 2 that didn't grow below that, and the 7 that didn't decompose (1 with graphite)."], "members": [{"member": "Ru(0001)", "note": "With shared crowding, none. The cycles already deposit from 598 K in rev-vdW-DF2 (solid C), 598 K in r²SCAN+rVV10 (solid C), 598 K in optB88-vdW (solid C) and 598 K in RPBE (solid C), and only the favouring of that solid keeps this from counting. How much of it would form wasn't calculated. At 375 °C rev-vdW-DF2 favours solid C after Ru(C2H5)Cp(CO)2, by 0.85 eV an atom; and RuO2 after H2O, by 0.20 eV an atom. The model keeps such atoms on top, for another dose to remove, so a real film may be less pure, or that solid. The precursor's carbon has no sink in the model's main runs, so any that stays shuts the face, and limits the growth by assumption. A lack of deposition by the precursor alone, or a window's upper end, is therefore no sign that it's stable. In the other limit, if its carbon can also become graphite with no barrier, which may be too easy, the precursor alone first goes on depositing at 375 °C in rev-vdW-DF2. Only bare C atoms and chains become graphite, so any other fragments can jam the face, and delay that by over 100 K.", "r²SCAN+rVV10": 648.0}, {"member": "Ru(10-11)", "note": "With shared crowding, none. At 350 °C rev-vdW-DF2 favours solid C after Ru(C2H5)Cp(CO)2, by 0.71 eV an atom; and RuO2 after H2O, by 0.13 eV an atom. The model keeps such atoms on top, for another dose to remove, so a real film may be less pure, or that solid. The precursor's carbon has no sink in the model's main runs, so any that stays shuts the face, and limits the growth by assumption. A lack of deposition by the precursor alone, or a window's upper end, is therefore no sign that it's stable. In the other limit, if its carbon can also become graphite with no barrier, which may be too easy, the precursor alone first goes on depositing at 325 °C in rev-vdW-DF2. Only bare C atoms and chains become graphite, so any other fragments can jam the face, and delay that by over 100 K.", "r²SCAN+rVV10": 573.0, "optB88-vdW": 523.0}, {"member": "Ru(10-15)", "note": "At 300 °C rev-vdW-DF2 favours solid C after Ru(C2H5)Cp(CO)2, by 0.07 eV an atom; and RuO2 after H2O, by 0.13 eV an atom. The model keeps such atoms on top, for another dose to remove, so a real film may be less pure, or that solid. In the model all sites are alike, and each fragment and top has the best place that was found, so on this face every site can act as the step's edge, and the terraces have no paths of their own. As the precursor lands, a ligand already lets go of much of its hold on the metal, so its binding includes that, and its first barriers aren't those of the whole molecule. Whether a search finds such a form is partly chance, and can make similar precursors' binding differ by over 2 eV. The precursor's carbon has no sink in the model's main runs, so any that stays shuts the face, and limits the growth by assumption. A lack of deposition by the precursor alone, or a window's upper end, is therefore no sign that it's stable. In the other limit, if its carbon can also become graphite with no barrier, which may be too easy, the precursor alone first goes on depositing at 300 °C in rev-vdW-DF2. Only bare C atoms and chains become graphite, so any other fragments can jam the face, and delay that by over 100 K.", "rev-vdW-DF2": 473.0, "r²SCAN+rVV10": 523.0, "optB88-vdW": 473.0, "RPBE": 598.0}]}, {"quantity": "the lowest temperature at which one dose of the precursor by itself leaves a C atom a nm² in broken ligands, in K", "methods_and_checks": ["Our own mean-field simulations of thermal ALD on one face of the film, every 25 °C from 50 to 650 °C, with rate constants from plane-wave DFT: rev-vdW-DF2's structures and vibrations, and each functional's single points. Doses are 10 Pa of the precursor for 2 s and 100 Pa of each co-reactant for 10 s. optB88-vdW is close kin to rev-vdW-DF2, and RPBE has no dispersion, which can give a molecule a false barrier to landing. The model has only the film's own surface and buries free carbon only where a quantity says so, so it can miss the decomposition that ends a real window. It assumes that by-products never return, so that an uphill cycle can run, that a dose of Si or B limits itself, and that just one layer of a compound film can react in a cycle, and mixes freely. It also assumes that H and a co-reactant's own species don't crowd the precursor's, though in DFT's layers they do. Many windows rest on that, so a note gives rev-vdW-DF2's value with shared crowding where it differs. Each cycle has its own list of steps, whose choice can change a carbon-bearing precursor's growth hundreds of times, and decide whether there is any. A full layer can jam, since a step's products need their whole size in it, which can give a false lack of growth. Growth can be very sensitive to those sizes: making one residue 7% smaller cut one cycle's a hundredfold, and giving fragments that differ only in H their own sizes, in place of one, moved some onsets by over 200 K, in several functionals alike. Growth counts as the film's where it's near its composition, the precursor doesn't go on depositing with its residues, and no one foreign solid stays favoured, with over one atom a nm² of its foreign elements on the face, through all the doses (in unlimited growth, the precursor's) of the last cycle, or of most of the last ones where they swing. One usually is after some dose, so a real film may be impure. Growth doesn't count as self-limited where a longer dose of the precursor, or of a co-reactant with Al or Zn, was found to raise the deposit steeply, to several layers. All four functionals put every checked deposition from a halide, a carbonyl or RuO4 too far uphill, by about half of its enthalpy's mean size, so a lack of growth, or etching, may be false even where they agree. This model missed our pass mark against published processes (70% of each outcome right, and temperatures within 50 K, better than guessing their median and 75% in order). So did an earlier version, whose cases guided its changes. It ran at its own doses, on flat faces, and is fitted to no case, but wasn't built blind to any. Growth counted, self-limited or not, at any temperature that the paper tried, unless one foreign solid stayed favoured. The figures are rev-vdW-DF2's. Its new cases are too few for a pass. Of 6 processes that grew the metal, it grew it in 3, but all of those are just old cases with one more dose. In 6 that grew an oxide or a nitride, it grew no metal, but nothing else either. For 7 precursors, its temperatures of decomposition were a mean 219 K from the published ones (42% of the absolute temperature; +162 K with its sign), or 120 K (23%; +40 K) if their carbon can become graphite, against 85 K for guessing their median. Many of the published ones are only upper bounds, and one is disputed. On the old cases, which are no test of the changes, it grew the metal in 19 of the 24 that did (RPBE in 4, and rev-vdW-DF2 in 2 if every adsorbate crowds every other), and wrongly in 3 of the 11 that didn't. It was off by 78 K (16%; +58 K) in 18 lowest reported temperatures of growth, against 47 K for guessing, and by 267 K (50%; +255 K) in 8 of decomposition, or 126 K (24%; +37 K) with graphite, against 86 K. Temperatures outside 50 to 650 °C count as those ends, and without graphite 9 of the 15 precursors didn't decompose below 650 °C. Most of the processes that grew the metal burn the ligands of Ru, Rh or Ir, and none confirms the model's growth from a chloride, or of a silicide or an aluminide. The model also missed our pass mark on published processes for Co, Cu, Ni, Pt, W and four nitrides, with no silicide or aluminide among them. They were listed beforehand, but the model was then changed after runs on closely related cycles, and a few weren't calculated. In rev-vdW-DF2 it grew the metal in 13 of 15 that did (7 if every adsorbate crowds every other, and 4 in RPBE), though two of those were only a Cu precursor's own decomposition. The count stayed at 13 until more of nitrogen's steps were added, which made it 14, but that came after these results had been seen, so the gain is no test. It grew the metal in just 2 of 12 more that had been set aside as poorer tests. It grew a conducting nitride in 2 of 10 that did, and only from 450 °C. Of 28 that gave an oxide, another nitride or nothing, it wrongly grew the conductor in 11 (4 with that crowding), and nothing in 14. With O₂ or O₃ as the only co-reactant, all 12 processes of Co, Cu, Ni and W really gave oxides, but it gave the metal in 7. It was off by a mean 122 K (23% of the absolute temperature; +89 K with its sign) in 11 lowest reported temperatures of growth, most of all on the nitrides, against 79 K for guessing their median. In 11 temperatures of decomposition, many only bounds and none on Cu or Ni, it was off by 264 K (51%; +264 K), or 135 K (26%; +84 K) with graphite, against 66 K. Those figures count as 650 °C the 2 that didn't grow below that, and the 7 that didn't decompose (1 with graphite)."], "members": [{"member": "Ru(0001)", "note": "Perhaps lower in rev-vdW-DF2, r²SCAN+rVV10, optB88-vdW and RPBE. The precursor's carbon has no sink in the model's main runs, so any that stays shuts the face, and limits the growth by assumption. A lack of deposition by the precursor alone, or a window's upper end, is therefore no sign that it's stable. In the other limit, if its carbon can also become graphite with no barrier, which may be too easy, the precursor alone first goes on depositing at 375 °C in rev-vdW-DF2. Only bare C atoms and chains become graphite, so any other fragments can jam the face, and delay that by over 100 K.", "rev-vdW-DF2": 323.0, "r²SCAN+rVV10": 323.0, "optB88-vdW": 323.0, "RPBE": 323.0}, {"member": "Ru(10-11)", "note": "Perhaps lower in rev-vdW-DF2, r²SCAN+rVV10, optB88-vdW and RPBE. The precursor's carbon has no sink in the model's main runs, so any that stays shuts the face, and limits the growth by assumption. A lack of deposition by the precursor alone, or a window's upper end, is therefore no sign that it's stable. In the other limit, if its carbon can also become graphite with no barrier, which may be too easy, the precursor alone first goes on depositing at 325 °C in rev-vdW-DF2. Only bare C atoms and chains become graphite, so any other fragments can jam the face, and delay that by over 100 K.", "rev-vdW-DF2": 323.0, "r²SCAN+rVV10": 323.0, "optB88-vdW": 323.0, "RPBE": 323.0}, {"member": "Ru(10-15)", "note": "Perhaps lower in rev-vdW-DF2, r²SCAN+rVV10, optB88-vdW and RPBE. With shared crowding, 348 K. In the model all sites are alike, and each fragment and top has the best place that was found, so on this face every site can act as the step's edge, and the terraces have no paths of their own. As the precursor lands, a ligand already lets go of much of its hold on the metal, so its binding includes that, and its first barriers aren't those of the whole molecule. Whether a search finds such a form is partly chance, and can make similar precursors' binding differ by over 2 eV. The precursor's carbon has no sink in the model's main runs, so any that stays shuts the face, and limits the growth by assumption. A lack of deposition by the precursor alone, or a window's upper end, is therefore no sign that it's stable. In the other limit, if its carbon can also become graphite with no barrier, which may be too easy, the precursor alone first goes on depositing at 300 °C in rev-vdW-DF2. Only bare C atoms and chains become graphite, so any other fragments can jam the face, and delay that by over 100 K.", "rev-vdW-DF2": 323.0, "r²SCAN+rVV10": 323.0, "optB88-vdW": 323.0, "RPBE": 323.0}], "agreement": {"margin": 25.0, "all methods but RPBE": {"on_each_member's_sign": {"agree": 3, "disagree": 0}, "on_each_pair's_order": {"agree": 0, "disagree": 0, "too_close_to_tell": 3}}, "all methods": {"on_each_member's_sign": {"agree": 3, "disagree": 0}, "on_each_pair's_order": {"agree": 0, "disagree": 0, "too_close_to_tell": 3}}, "r²SCAN+rVV10 against rev-vdW-DF2": {"on_each_member's_sign": {"agree": 3, "disagree": 0}, "on_each_pair's_order": {"agree": 0, "disagree": 0, "too_close_to_tell": 3}, "mean_difference": 0.0, "mean_absolute_difference_as_percent_of_the_mean_size": 0.0, "mean_absolute_difference_in_changes_between_members_as_percent_of_their_mean_size": null}, "optB88-vdW against rev-vdW-DF2": {"on_each_member's_sign": {"agree": 3, "disagree": 0}, "on_each_pair's_order": {"agree": 0, "disagree": 0, "too_close_to_tell": 3}, "mean_difference": 0.0, "mean_absolute_difference_as_percent_of_the_mean_size": 0.0, "mean_absolute_difference_in_changes_between_members_as_percent_of_their_mean_size": null}, "RPBE against rev-vdW-DF2": {"on_each_member's_sign": {"agree": 3, "disagree": 0}, "on_each_pair's_order": {"agree": 0, "disagree": 0, "too_close_to_tell": 3}, "mean_difference": 0.0, "mean_absolute_difference_as_percent_of_the_mean_size": 0.0, "mean_absolute_difference_in_changes_between_members_as_percent_of_their_mean_size": null}}}, {"quantity": "the lowest temperature at which the precursor by itself goes on depositing if its carbon can also become graphite with no barrier, in K", "methods_and_checks": ["Our own mean-field simulations of thermal ALD on one face of the film, every 25 °C from 50 to 650 °C, with rate constants from plane-wave DFT: rev-vdW-DF2's structures and vibrations, and each functional's single points. Doses are 10 Pa of the precursor for 2 s and 100 Pa of each co-reactant for 10 s. optB88-vdW is close kin to rev-vdW-DF2, and RPBE has no dispersion, which can give a molecule a false barrier to landing. The model has only the film's own surface and buries free carbon only where a quantity says so, so it can miss the decomposition that ends a real window. It assumes that by-products never return, so that an uphill cycle can run, that a dose of Si or B limits itself, and that just one layer of a compound film can react in a cycle, and mixes freely. It also assumes that H and a co-reactant's own species don't crowd the precursor's, though in DFT's layers they do. Many windows rest on that, so a note gives rev-vdW-DF2's value with shared crowding where it differs. Each cycle has its own list of steps, whose choice can change a carbon-bearing precursor's growth hundreds of times, and decide whether there is any. A full layer can jam, since a step's products need their whole size in it, which can give a false lack of growth. Growth can be very sensitive to those sizes: making one residue 7% smaller cut one cycle's a hundredfold, and giving fragments that differ only in H their own sizes, in place of one, moved some onsets by over 200 K, in several functionals alike. Growth counts as the film's where it's near its composition, the precursor doesn't go on depositing with its residues, and no one foreign solid stays favoured, with over one atom a nm² of its foreign elements on the face, through all the doses (in unlimited growth, the precursor's) of the last cycle, or of most of the last ones where they swing. One usually is after some dose, so a real film may be impure. Growth doesn't count as self-limited where a longer dose of the precursor, or of a co-reactant with Al or Zn, was found to raise the deposit steeply, to several layers. All four functionals put every checked deposition from a halide, a carbonyl or RuO4 too far uphill, by about half of its enthalpy's mean size, so a lack of growth, or etching, may be false even where they agree. This model missed our pass mark against published processes (70% of each outcome right, and temperatures within 50 K, better than guessing their median and 75% in order). So did an earlier version, whose cases guided its changes. It ran at its own doses, on flat faces, and is fitted to no case, but wasn't built blind to any. Growth counted, self-limited or not, at any temperature that the paper tried, unless one foreign solid stayed favoured. The figures are rev-vdW-DF2's. Its new cases are too few for a pass. Of 6 processes that grew the metal, it grew it in 3, but all of those are just old cases with one more dose. In 6 that grew an oxide or a nitride, it grew no metal, but nothing else either. For 7 precursors, its temperatures of decomposition were a mean 219 K from the published ones (42% of the absolute temperature; +162 K with its sign), or 120 K (23%; +40 K) if their carbon can become graphite, against 85 K for guessing their median. Many of the published ones are only upper bounds, and one is disputed. On the old cases, which are no test of the changes, it grew the metal in 19 of the 24 that did (RPBE in 4, and rev-vdW-DF2 in 2 if every adsorbate crowds every other), and wrongly in 3 of the 11 that didn't. It was off by 78 K (16%; +58 K) in 18 lowest reported temperatures of growth, against 47 K for guessing, and by 267 K (50%; +255 K) in 8 of decomposition, or 126 K (24%; +37 K) with graphite, against 86 K. Temperatures outside 50 to 650 °C count as those ends, and without graphite 9 of the 15 precursors didn't decompose below 650 °C. Most of the processes that grew the metal burn the ligands of Ru, Rh or Ir, and none confirms the model's growth from a chloride, or of a silicide or an aluminide. The model also missed our pass mark on published processes for Co, Cu, Ni, Pt, W and four nitrides, with no silicide or aluminide among them. They were listed beforehand, but the model was then changed after runs on closely related cycles, and a few weren't calculated. In rev-vdW-DF2 it grew the metal in 13 of 15 that did (7 if every adsorbate crowds every other, and 4 in RPBE), though two of those were only a Cu precursor's own decomposition. The count stayed at 13 until more of nitrogen's steps were added, which made it 14, but that came after these results had been seen, so the gain is no test. It grew the metal in just 2 of 12 more that had been set aside as poorer tests. It grew a conducting nitride in 2 of 10 that did, and only from 450 °C. Of 28 that gave an oxide, another nitride or nothing, it wrongly grew the conductor in 11 (4 with that crowding), and nothing in 14. With O₂ or O₃ as the only co-reactant, all 12 processes of Co, Cu, Ni and W really gave oxides, but it gave the metal in 7. It was off by a mean 122 K (23% of the absolute temperature; +89 K with its sign) in 11 lowest reported temperatures of growth, most of all on the nitrides, against 79 K for guessing their median. In 11 temperatures of decomposition, many only bounds and none on Cu or Ni, it was off by 264 K (51%; +264 K), or 135 K (26%; +84 K) with graphite, against 66 K. Those figures count as 650 °C the 2 that didn't grow below that, and the 7 that didn't decompose (1 with graphite)."], "members": [{"member": "Ru(0001)", "note": "The precursor's carbon has no sink in the model's main runs, so any that stays shuts the face, and limits the growth by assumption. A lack of deposition by the precursor alone, or a window's upper end, is therefore no sign that it's stable. In the other limit, if its carbon can also become graphite with no barrier, which may be too easy, the precursor alone first goes on depositing at 375 °C in rev-vdW-DF2. Only bare C atoms and chains become graphite, so any other fragments can jam the face, and delay that by over 100 K.", "rev-vdW-DF2": 648.0, "r²SCAN+rVV10": 673.0, "RPBE": 573.0}, {"member": "Ru(10-11)", "note": "No temperature can be given in RPBE. The precursor's carbon has no sink in the model's main runs, so any that stays shuts the face, and limits the growth by assumption. A lack of deposition by the precursor alone, or a window's upper end, is therefore no sign that it's stable. In the other limit, if its carbon can also become graphite with no barrier, which may be too easy, the precursor alone first goes on depositing at 325 °C in rev-vdW-DF2. Only bare C atoms and chains become graphite, so any other fragments can jam the face, and delay that by over 100 K.", "rev-vdW-DF2": 598.0, "optB88-vdW": 598.0}, {"member": "Ru(10-15)", "note": "In the model all sites are alike, and each fragment and top has the best place that was found, so on this face every site can act as the step's edge, and the terraces have no paths of their own. As the precursor lands, a ligand already lets go of much of its hold on the metal, so its binding includes that, and its first barriers aren't those of the whole molecule. Whether a search finds such a form is partly chance, and can make similar precursors' binding differ by over 2 eV. The precursor's carbon has no sink in the model's main runs, so any that stays shuts the face, and limits the growth by assumption. A lack of deposition by the precursor alone, or a window's upper end, is therefore no sign that it's stable. In the other limit, if its carbon can also become graphite with no barrier, which may be too easy, the precursor alone first goes on depositing at 300 °C in rev-vdW-DF2. Only bare C atoms and chains become graphite, so any other fragments can jam the face, and delay that by over 100 K.", "rev-vdW-DF2": 573.0, "optB88-vdW": 573.0}]}, {"quantity": "the width of the film's window of self-limited growth up to 400 °C, in K (25 for each temperature in it)", "methods_and_checks": ["Our own mean-field simulations of thermal ALD on one face of the film, every 25 °C from 50 to 650 °C, with rate constants from plane-wave DFT: rev-vdW-DF2's structures and vibrations, and each functional's single points. Doses are 10 Pa of the precursor for 2 s and 100 Pa of each co-reactant for 10 s. optB88-vdW is close kin to rev-vdW-DF2, and RPBE has no dispersion, which can give a molecule a false barrier to landing. The model has only the film's own surface and buries free carbon only where a quantity says so, so it can miss the decomposition that ends a real window. It assumes that by-products never return, so that an uphill cycle can run, that a dose of Si or B limits itself, and that just one layer of a compound film can react in a cycle, and mixes freely. It also assumes that H and a co-reactant's own species don't crowd the precursor's, though in DFT's layers they do. Many windows rest on that, so a note gives rev-vdW-DF2's value with shared crowding where it differs. Each cycle has its own list of steps, whose choice can change a carbon-bearing precursor's growth hundreds of times, and decide whether there is any. A full layer can jam, since a step's products need their whole size in it, which can give a false lack of growth. Growth can be very sensitive to those sizes: making one residue 7% smaller cut one cycle's a hundredfold, and giving fragments that differ only in H their own sizes, in place of one, moved some onsets by over 200 K, in several functionals alike. Growth counts as the film's where it's near its composition, the precursor doesn't go on depositing with its residues, and no one foreign solid stays favoured, with over one atom a nm² of its foreign elements on the face, through all the doses (in unlimited growth, the precursor's) of the last cycle, or of most of the last ones where they swing. One usually is after some dose, so a real film may be impure. Growth doesn't count as self-limited where a longer dose of the precursor, or of a co-reactant with Al or Zn, was found to raise the deposit steeply, to several layers. All four functionals put every checked deposition from a halide, a carbonyl or RuO4 too far uphill, by about half of its enthalpy's mean size, so a lack of growth, or etching, may be false even where they agree. This model missed our pass mark against published processes (70% of each outcome right, and temperatures within 50 K, better than guessing their median and 75% in order). So did an earlier version, whose cases guided its changes. It ran at its own doses, on flat faces, and is fitted to no case, but wasn't built blind to any. Growth counted, self-limited or not, at any temperature that the paper tried, unless one foreign solid stayed favoured. The figures are rev-vdW-DF2's. Its new cases are too few for a pass. Of 6 processes that grew the metal, it grew it in 3, but all of those are just old cases with one more dose. In 6 that grew an oxide or a nitride, it grew no metal, but nothing else either. For 7 precursors, its temperatures of decomposition were a mean 219 K from the published ones (42% of the absolute temperature; +162 K with its sign), or 120 K (23%; +40 K) if their carbon can become graphite, against 85 K for guessing their median. Many of the published ones are only upper bounds, and one is disputed. On the old cases, which are no test of the changes, it grew the metal in 19 of the 24 that did (RPBE in 4, and rev-vdW-DF2 in 2 if every adsorbate crowds every other), and wrongly in 3 of the 11 that didn't. It was off by 78 K (16%; +58 K) in 18 lowest reported temperatures of growth, against 47 K for guessing, and by 267 K (50%; +255 K) in 8 of decomposition, or 126 K (24%; +37 K) with graphite, against 86 K. Temperatures outside 50 to 650 °C count as those ends, and without graphite 9 of the 15 precursors didn't decompose below 650 °C. Most of the processes that grew the metal burn the ligands of Ru, Rh or Ir, and none confirms the model's growth from a chloride, or of a silicide or an aluminide. The model also missed our pass mark on published processes for Co, Cu, Ni, Pt, W and four nitrides, with no silicide or aluminide among them. They were listed beforehand, but the model was then changed after runs on closely related cycles, and a few weren't calculated. In rev-vdW-DF2 it grew the metal in 13 of 15 that did (7 if every adsorbate crowds every other, and 4 in RPBE), though two of those were only a Cu precursor's own decomposition. The count stayed at 13 until more of nitrogen's steps were added, which made it 14, but that came after these results had been seen, so the gain is no test. It grew the metal in just 2 of 12 more that had been set aside as poorer tests. It grew a conducting nitride in 2 of 10 that did, and only from 450 °C. Of 28 that gave an oxide, another nitride or nothing, it wrongly grew the conductor in 11 (4 with that crowding), and nothing in 14. With O₂ or O₃ as the only co-reactant, all 12 processes of Co, Cu, Ni and W really gave oxides, but it gave the metal in 7. It was off by a mean 122 K (23% of the absolute temperature; +89 K with its sign) in 11 lowest reported temperatures of growth, most of all on the nitrides, against 79 K for guessing their median. In 11 temperatures of decomposition, many only bounds and none on Cu or Ni, it was off by 264 K (51%; +264 K), or 135 K (26%; +84 K) with graphite, against 66 K. Those figures count as 650 °C the 2 that didn't grow below that, and the 7 that didn't decompose (1 with graphite)."], "members": [{"member": "Ru(0001)", "note": "With shared crowding, 0 K. The precursor's own deposition leaves 25 K of rev-vdW-DF2's window if its carbon can also become graphite with no barrier. At 375 °C rev-vdW-DF2 favours solid C after Ru(C2H5)Cp(CO)2, by 0.85 eV an atom; and RuO2 after H2O, by 0.20 eV an atom. The model keeps such atoms on top, for another dose to remove, so a real film may be less pure, or that solid. The precursor's carbon has no sink in the model's main runs, so any that stays shuts the face, and limits the growth by assumption. A lack of deposition by the precursor alone, or a window's upper end, is therefore no sign that it's stable. In the other limit, if its carbon can also become graphite with no barrier, which may be too easy, the precursor alone first goes on depositing at 375 °C in rev-vdW-DF2. Only bare C atoms and chains become graphite, so any other fragments can jam the face, and delay that by over 100 K.", "r²SCAN+rVV10": 50.0}, {"member": "Ru(10-11)", "note": "With shared crowding, 0 K. The precursor's own deposition leaves 50 K of rev-vdW-DF2's window if its carbon can also become graphite with no barrier. At 350 °C rev-vdW-DF2 favours solid C after Ru(C2H5)Cp(CO)2, by 0.71 eV an atom; and RuO2 after H2O, by 0.13 eV an atom. The model keeps such atoms on top, for another dose to remove, so a real film may be less pure, or that solid. The precursor's carbon has no sink in the model's main runs, so any that stays shuts the face, and limits the growth by assumption. A lack of deposition by the precursor alone, or a window's upper end, is therefore no sign that it's stable. In the other limit, if its carbon can also become graphite with no barrier, which may be too easy, the precursor alone first goes on depositing at 325 °C in rev-vdW-DF2. Only bare C atoms and chains become graphite, so any other fragments can jam the face, and delay that by over 100 K.", "rev-vdW-DF2": 150.0, "r²SCAN+rVV10": 125.0, "optB88-vdW": 175.0}, {"member": "Ru(10-15)", "note": "With shared crowding, 25 K. The precursor's own deposition leaves 100 K of rev-vdW-DF2's window if its carbon can also become graphite with no barrier. At 300 °C rev-vdW-DF2 favours solid C after Ru(C2H5)Cp(CO)2, by 0.07 eV an atom; and RuO2 after H2O, by 0.13 eV an atom. The model keeps such atoms on top, for another dose to remove, so a real film may be less pure, or that solid. In the model all sites are alike, and each fragment and top has the best place that was found, so on this face every site can act as the step's edge, and the terraces have no paths of their own. As the precursor lands, a ligand already lets go of much of its hold on the metal, so its binding includes that, and its first barriers aren't those of the whole molecule. Whether a search finds such a form is partly chance, and can make similar precursors' binding differ by over 2 eV. The precursor's carbon has no sink in the model's main runs, so any that stays shuts the face, and limits the growth by assumption. A lack of deposition by the precursor alone, or a window's upper end, is therefore no sign that it's stable. In the other limit, if its carbon can also become graphite with no barrier, which may be too easy, the precursor alone first goes on depositing at 300 °C in rev-vdW-DF2. Only bare C atoms and chains become graphite, so any other fragments can jam the face, and delay that by over 100 K.", "rev-vdW-DF2": 225.0, "r²SCAN+rVV10": 175.0, "optB88-vdW": 225.0, "RPBE": 100.0}]}]}